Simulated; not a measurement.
{"film": "amorphous In–Ga–Zn oxide (In:Ga:Zn = 3:1:1)", "defect": "an added N₂ molecule", "series": "N₂ molecules in amorphous In–Ga–Zn oxide (In:Ga:Zn = 3:1:1), from site to site", "method": "Plane-wave PAW DFT in our DFT code, at the one k-point (¼, ¼, ¼) and at the film's own fixed lattice. r²SCAN found the structures, with the middle of a smooth cutoff at 330 eV in the searches and then at 540 eV. HSE06, DD-PBE0 and HISS are single points at those structures, at 510 eV. DD-PBE0 has 1/ε∞ = 0.26 of exact exchange, by the film's calculated ε∞, and HISS is a double range-separated hybrid. An even number of electrons was relaxed without spin, and then tested for a lower magnetic state in r²SCAN, but not in the hybrids. \"HSE06, relaxed\" is no single point, but has each structure converged again in HSE06. At each charge DFT relaxed starting structures about the site. Where a first round of those gave a form of the wanted sort, with an even number of electrons, a learned potential proposed more. The lowest form of that sort was taken, which needn't be the lowest in the cell. Where hops were searched, it then settled, step by step, into any lower minimum that it reaches with its charge kept, either over less than 0.2 eV or, if that minimum is no hop away, by a way no higher than its lowest hop. The film wasn't annealed about it. Only whole, neutral N₂ was searched. The first starts lay within about 3.5 Å of the chosen O, and were followed wherever they relaxed to. No dispersion correction was added, which would lower a molecule's energy in the film. Its turning and rattling are treated as harmonic vibrations, which is crude in a wide void. A formation energy counts from the free molecule at rest. The edges are from a 2×2×2 mesh through Γ. Electrons that spread over more than a quarter of the atoms are the band's, and give no value. Atoms' charges and spins, lengths and harmonic wavenumbers are r²SCAN's, the last with all but the defect's own atoms held. A free energy adds the ideal gases, those atoms' modes and an O₂'s spin states, less the chosen O's three modes for each O of the film that those atoms include or replace, and no other change in the film's vibrations or edges. To see whether the glass itself had relaxed, each of r²SCAN's forms was undone and relaxed, which can miss a gain. A form one hop away wasn't, and may include one. It's the end of a hop that was recorded, and others may end lower. In, Ga and Zn count as bonded to O, F or N within 2.65, 2.35 and 2.5 Å, and to Cl within 0.35 more. Two anions are bonded within 2.1 Å, or 2.3 with Cl. A metal's count of O leaves out an added O₂. Its bond to O is broken or made if it passes that length by 0.15 Å on both sides. Coordinates are in Å from the middle of the defect's anions, or from the O that has most of a lone hole, as are a form's distances to the chosen site and to other forms. The film's change leaves out any atom that is added or taken out, with its bonds.", "film's_making": "The film is modelled by 8 cubic, periodic and stoichiometric cells of 168 atoms, with no surface and no hydrogen of their own. A learned potential cooled each from a melt, at 10 K/ps from 1,900 to 700 K, at no pressure. r²SCAN relaxed the cells to zero pressure, though a cube keeps a shear stress of about 1 GPa, and aged them: it put a vacancy (neutral, and +2) or a proton at each O, or a hydride beside each metal atom, relaxed, undid that and relaxed again, and kept any form that was over 0.04 eV lower with no O–O or metal–metal bond. A wider search can still find lower ones. A sputtered or ALD film isn't made so, and its structure may differ.", "known_errors": "At 30 sites of ten such defects in three compositions, r²SCAN's search was repeated with up to twice the starts and other random shakes. Of their 55 forms, 51 kept their energy within 0.05 eV. The other four differed by 0.3 to 0.5 eV (20 to 35% of r²SCAN's mean gap), two each way, so a search can miss a lower form. In cells four times as large, relaxed again in r²SCAN at the lower cutoff and with no new search, 55 formation energies moved by 0.13 eV, and 39 levels by 0.12 (root mean squares; both about 9% of that gap). Those of charged added O, of two holes and of two trapped electrons moved by up to 0.5. At the same structures, 16 r²SCAN levels differed in VASP by 0.04 eV, and 47 formation energies by 0.08 (root mean squares; 3 and 6% of that gap).", "lab_check": "No energy or level of this defect in an amorphous film was compared with a measurement, so those and their trends with composition are unchecked.", "cell": {"atoms": "In42 Ga14 Zn14 O98", "side_Å": 12.91, "film's_density_g/cm³": 6.27}, "site": "cell 7, site 97, an O that was chosen beside its cell's widest void", "cell's_gap_eV": {"r²SCAN": 1.14, "HSE06": 2.19, "DD-PBE0": 2.97, "HISS": 3.07, "HSE06, relaxed": 2.24}, "charges": [{"charge": "0", "starting_structures": "27", "it_is": "an N₂ molecule", "bonds": ["N–N at 1.094 Å"], "its_anions": [{"atom": "N", "its_metals_(and_how_many_O_each_has)": "none", "Bader_charge_e": -0.06}, {"atom": "N", "its_metals_(and_how_many_O_each_has)": "none", "Bader_charge_e": -0.06}], "from_the_chosen_site_Å": 2.33, "film's_change": {"furthest_move": "O by 0.18 Å"}, "atoms_within_3.5_Å_xyz": "N 0.14 0.10 0.52; N -0.14 -0.10 -0.52; O -2.36 -0.20 0.87; O 1.47 1.96 -1.27; Zn -1.80 1.55 1.46; O 1.92 -1.49 -1.39; O 1.92 -1.41 1.64; O -0.29 -2.84 -0.60; O -0.96 2.81 0.11; In -0.48 2.09 -2.12; In 0.26 -1.93 -2.48; In 0.45 -0.89 3.01; In -2.06 -2.39 0.47; O 1.73 2.03 1.79; In 2.70 0.30 -1.89; O 0.38 0.18 -3.29; O -0.64 0.96 3.17; In 3.02 0.37 1.72", "its_own_atoms'_wavenumbers_cm⁻¹": [2375, 280, 247, 211, 200, 123], "formation_energy_eV": {"r²SCAN": 1.15, "HSE06": 1.59, "DD-PBE0": 1.57, "HISS": 1.5, "HSE06, relaxed": 1.58}, "to_add_for_a_free_energy_eV": {"against": "1 bar of N₂", "100 °C": 0.62}}], "repeats": [{"method": "r²SCAN in VASP 6.6.1, with its usual PAW potentials (In_d, Ga_d, Zn, O and N), at 600 eV and at the same k-point and structures. Where a filled level lies within 0.5 eV of the conduction edge, the lower of a singlet and a triplet is taken. A charged cell's PBEsol start warns of BRMIX, as it begins from neutral atoms. The gases, the alignment, the gap and the edge are VASP's own, the last two from a run at Γ alone.", "cell's_gap_eV": 1.11, "formation_energy_by_charge_eV": {"0": 1.16}}], "note_on_the_runs": "A run of rough relaxations has up to four, with the time of all and the steps of the longest.", "run_times": ["rough r²SCAN relaxations of a search, in our DFT code, 8 runs (168 to 170 atoms): 79 to 1,061 s each on 4 vCPUs (AMD EPYC, Intel Xeon).", "relaxations with a learned potential, and not DFT (170 atoms): 8 s on one shared H100.", "r²SCAN relaxation and single point, in our DFT code (170 atoms): 828 s on 8 vCPUs (Intel Xeon).", "single points in HSE06, DD-PBE0, HISS, with the search for lower states, in our DFT code (170 atoms): 56 s on one H100.", "HSE06 relaxation and single point, in our DFT code (170 atoms): 33 s on one H100.", "r²SCAN force constants by finite differences, in our DFT code, 2 runs (168 to 170 atoms): 621 to 995 s each on 8 vCPUs (Intel Xeon).", "the molecule N₂ in each method, with its modes, in our DFT code (2 atoms): 130 s on 8 vCPUs (AMD EPYC).", "rough r²SCAN relaxations of a search, in our DFT code (168 atoms): 50 s on 8 vCPUs (AMD EPYC).", "r²SCAN relaxation and single point, in our DFT code (168 atoms): 13 s on one H200.", "single points in HSE06, DD-PBE0, HISS, with the search for lower states, in our DFT code (168 atoms): 40 s on one H200.", "HSE06 relaxation and single point, in our DFT code (168 atoms): 31 s on one H200.", "single points in r²SCAN, HSE06, DD-PBE0, HISS, with the search for lower states, in our DFT code (168 atoms): 127 s on one H200.", "single points in HSE06, with the search for lower states, in our DFT code (168 atoms): 43 s on one H200."]}